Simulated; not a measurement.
{"material": "Im-3m Ta(100) on P4₂/nmc ZrO₂(001)", "family": "metals on semiconductors and insulators", "design": {"substrate": "ZrO2 P4_2/nmc", "film": "Ta", "fit": 1}, "method": "One abrupt interface between two stoichiometric slabs in vacuum, at 0 K, with the film strained to the substrate. Indices are on the axes of each space group's standard setting. Each crystal was relaxed beforehand in r²SCAN+rVV10 in VASP. The learned potential PET-MAD ranked its faces and endings, and with D3 chose the arrangement, and but for magnetic metals and some other magnets set the film's thinning and inner displacements and each slab's far face, which DFT holds as they are. r²SCAN+rVV10 in our DFT code (PAW, 480 eV, dipole correction) relaxed up to 6 Å on each side of the interface, and the same atoms of each slab alone, for up to three pairs of endings. The values are those of the pair with the highest work of separation less the cost of its two cuts, which is the potential's less what the bare slabs gain in DFT. Band edges are those of the unstrained bulk crystals in HSE06, plus any spin–orbit shift from r²SCAN in VASP, lined up by the atoms' potentials in each slab's middle, and followed to the interface along any field there.", "check_against_measurements": {"summary": "The barriers were compared with published measurements on 249 pairs, whatever face was measured and with a pair's two barriers related by its measured gap, and were 0.45 eV off for electrons and 0.53 for holes (root mean square), with the largest misses on wide gaps. Their differences between two substrates under one metal beat predicting none, though for electrons only narrowly without the gaps of over 5 eV, but those between two metals on one substrate didn't: they were 0.44 eV off against 0.38, though 70% of those measured at 0.2 eV or more had the right sign. The works were compared with those of 62 pairs, mostly from liquid drops on ceramics or glass and then raised by 28% (the median by which the solid metals' calculated surface energies exceed their liquids' measured surface tensions), and were 0.76 J/m² too high on average, most of all on nitrides, SiC and diamond, and their differences were worse than predicting none (1.04 against 0.54 J/m²). The dipole is unchecked. Where two metals' barriers were calculated to differ by 0.65 eV or more, the measured difference was typically a third of that, so a ranking of metals is the calculation's, and may not hold in real contacts. The 25 electron barriers that were calculated at 0.6 eV or less, with 1.5 eV or more for holes, were 0.5 eV too low on average. About a fifth of the library was added after this comparison: most of its magnets, ordered alloys and semimetals, every crystal of over 24 atoms, and those with Pr, Nd or a noble gas. Eleven electron barriers with those metals, seven of them Cr's, were then 0.77 eV off, or 0.43 without Cr on BN, which was 2.2 eV too low. Three more were stopped unfinished.", "properties": {"electron barrier": {"bar": "missed, with an error in a change of substrate of 0.63 eV, against a bar of 0.40 and 1.31 for predicting no change", "least_change_taken_as_resolved": "0.65 eV"}, "hole barrier": {"bar": "missed, with an error in a change of substrate of 0.80 eV, against a bar of 0.40 and 1.71 for predicting no change", "least_change_taken_as_resolved": "0.8 eV"}}, "failed": {"a barrier's change between two metals on one substrate": "an error of 0.44 eV, against a bar of 0.40 and 0.38 for predicting no change", "work of separation": "an error in a change of 1.04 J/m², against a bar of 0.45 and 0.54 for predicting no change"}}, "known_limit": "Against measurements of liquid metals on crystals with a gap, this method's works of separation did worse than predicting no change. They are those of ideal, clean faces, and can be many times the measured ones, above all on diamond, SiC and nitrides.", "warnings": ["Nothing tests how far the two crystals would react in time, or whether this interface could be grown. Other faces, endings or oxygen contents can give very different values."], "substrate": {"formula": "ZrO2", "space_group": "P4_2/nmc", "lattice_lengths_A": [3.596, 3.596, 5.201], "face": "(001)", "cells_in_the_ending": 1, "outer_planes_before_relaxing": "O, Zr at 1.0 Å, O at 2.1 Å, O at 2.6 Å", "on_the_relaxed_bare_face": "each element's outermost atom lies at a depth of 0.0 Å for O and 0.9 Å for Zr", "hse06_gap_eV": 5.69, "r2scan_rvv10_gap_without_spin_orbit_coupling_eV": 4.58, "spin_orbit_coupling_included": true, "bare_ionisation_energy_eV": 8.89, "bare_electron_affinity_eV": 3.19}, "film": {"formula": "Ta", "space_group": "Im-3m", "lattice_lengths_A": [3.294, 3.294, 3.294], "face": "(100)", "cells_in_the_ending": 1, "outer_planes_before_relaxing": "Ta, Ta at 1.6 Å", "note": "The lattice lengths are the unstrained crystal's, and the bare levels the strained film's.", "bare_work_function_eV": 4.11}, "fit": "5 cells of Ta(100) on 4 of ZrO₂(001), with [012] along [100], in 51.7 Å² and 119 atoms; the film is strained by −2.4% and −2.4% in the plane and +3.4% along its normal", "values": {"electron_barrier_eV": 1.27, "hole_barrier_eV": 4.42, "work_of_separation_J_per_m2": 2.49, "shortest_distance_across_A": 1.99, "interface_dipole_eV": -0.35}, "standard_errors": {}, "definitions": {"electron_barrier_eV": "The substrate's conduction edge less the Fermi level.", "hole_barrier_eV": "The Fermi level less the substrate's valence edge.", "work_of_separation_J_per_m2": "The energy to part the interface into two relaxed slabs, with the film still strained.", "shortest_distance_across_A": "The shortest distance between an atom of the substrate and one of the film.", "interface_dipole_eV": "How far joining raises the film's levels against the substrate's, from where a common vacuum level puts them."}, "search": ["the learned potential PET-MAD, with D3's dispersion, relaxed 32 placings, and has a work of separation of 2.71 J/m² for this one", "ZrO₂ ends, before relaxing and in one cell of its face, in O, Zr at 1.0 Å, O at 2.1 Å, O at 2.6 Å"], "other_endings": [], "bonding": "shortest distance across 1.99 Å (Ta–O, the film's atom first); contacts within 1.17 times their covalent radii and 0.7 Å of both atoms' shortest: Ta–O 11.6 per nm² at 1.99–2.20 Å", "structure": {"cell_A": [[7.192, 0.0, 0.0], [0.0, 7.192, 0.0], [0.0, 0.0, 43.2]], "symbols": "O Zr O O Zr O O Zr O O Zr O O Zr O O Zr O O Zr O O Zr O O Zr O O Zr O O Zr O O Zr O O Zr O O Zr O O Zr O O Zr O O Zr O O Zr O O Zr O O Zr O O Zr O O Zr O O Zr O O Zr O O Zr O O Zr O O Zr O O Zr O Ta Ta Ta Ta Ta Ta Ta Ta Ta Ta Ta Ta Ta Ta Ta Ta Ta Ta Ta Ta Ta Ta Ta Ta Ta Ta Ta Ta Ta Ta Ta Ta Ta Ta Ta", "substrate_atoms": 84, "positions_from_the_learned_potential_A": [[1.78, 0.01, 6.87], [1.78, 1.8, 7.82], [7.18, 1.81, 8.76], [1.78, 0.01, 9.49], [7.17, 0.0, 10.46], [7.19, 1.8, 11.46], [1.8, 0.0, 12.07], [1.8, 1.8, 13.08], [0.0, 1.8, 14.12], [1.8, 0.0, 14.64], [0.0, 0.0, 15.68], [0.0, 1.8, 16.72], [1.8, 0.0, 17.24], [1.8, 1.8, 18.28], [7.19, 1.83, 19.38], [1.78, 0.02, 19.88], [0.01, 7.16, 20.96], [0.16, 1.86, 22.0], [2.09, 0.11, 22.58], [1.65, 1.83, 23.61], [7.0, 1.47, 24.71], [1.78, 3.6, 6.87], [1.78, 5.4, 7.82], [7.18, 5.4, 8.76], [1.78, 3.6, 9.49], [7.17, 3.6, 10.46], [7.19, 5.4, 11.46], [1.8, 3.6, 12.07], [1.8, 5.39, 13.08], [0.0, 5.39, 14.12], [1.8, 3.6, 14.64], [0.0, 3.6, 15.68], [0.0, 5.39, 16.72], [1.8, 3.6, 17.24], [1.8, 5.39, 18.28], [0.01, 5.37, 19.4], [1.83, 3.58, 19.91], [7.16, 3.6, 20.82], [0.45, 5.31, 22.01], [2.3, 3.5, 22.66], [2.41, 5.4, 23.42], [0.77, 5.86, 24.71], [5.38, 0.01, 6.87], [5.38, 1.8, 7.82], [3.58, 1.81, 8.76], [5.38, 0.01, 9.49], [3.58, 0.0, 10.46], [3.59, 1.8, 11.46], [5.39, 0.0, 12.07], [5.39, 1.8, 13.08], [3.6, 1.8, 14.12], [5.39, 0.0, 14.64], [3.6, 0.0, 15.68], [3.6, 1.8, 16.72], [5.39, 0.0, 17.24], [5.39, 1.8, 18.28], [3.6, 1.77, 19.31], [5.45, 7.16, 19.92], [3.57, 0.02, 20.81], [4.09, 1.76, 21.75], [5.88, 7.09, 22.69], [5.4, 1.81, 23.36], [3.61, 1.59, 24.38], [5.38, 3.6, 6.87], [5.38, 5.4, 7.82], [3.58, 5.4, 8.76], [5.38, 3.6, 9.49], [3.58, 3.6, 10.46], [3.59, 5.4, 11.46], [5.39, 3.6, 12.07], [5.39, 5.39, 13.08], [3.6, 5.39, 14.12], [5.39, 3.6, 14.64], [3.6, 3.6, 15.68], [3.6, 5.39, 16.72], [5.39, 3.6, 17.24], [5.39, 5.39, 18.28], [3.59, 5.42, 19.3], [5.4, 3.62, 19.83], [3.62, 3.59, 20.87], [3.71, 5.43, 21.79], [5.65, 3.7, 22.51], [6.17, 5.28, 23.68], [4.26, 5.7, 24.35], [0.26, 0.02, 36.33], [6.74, 5.05, 34.81], [0.27, 0.02, 33.11], [6.74, 5.05, 31.39], [0.27, 0.03, 29.7], [6.69, 5.1, 28.01], [0.44, 0.14, 26.23], [1.7, 4.33, 36.33], [0.98, 2.18, 34.81], [1.71, 4.33, 33.11], [0.99, 2.18, 31.39], [1.69, 4.35, 29.72], [1.02, 2.21, 28.06], [1.46, 4.48, 26.26], [4.58, 5.77, 36.33], [3.86, 3.61, 34.81], [4.58, 5.77, 33.11], [3.86, 3.61, 31.39], [4.57, 5.75, 29.68], [3.85, 3.56, 27.96], [4.41, 5.63, 26.32], [6.02, 2.9, 36.33], [5.3, 0.74, 34.81], [6.02, 2.89, 33.11], [5.3, 0.74, 31.39], [6.02, 2.89, 29.7], [5.33, 0.71, 27.91], [6.29, 2.84, 26.24], [3.14, 1.46, 36.33], [2.42, 6.49, 34.81], [3.14, 1.46, 33.11], [2.43, 6.49, 31.39], [3.18, 1.45, 29.7], [2.42, 6.48, 28.0], [3.18, 1.47, 26.3]], "relaxed_positions_A": [[1.78, 0.01, 6.87], [1.78, 1.8, 7.82], [7.18, 1.81, 8.76], [1.78, 0.01, 9.49], [7.17, 0.0, 10.46], [7.19, 1.8, 11.46], [1.8, 0.0, 12.07], [1.8, 1.8, 13.08], [0.0, 1.8, 14.12], [1.8, 0.0, 14.64], [0.0, 0.0, 15.68], [0.0, 1.8, 16.72], [1.8, 0.0, 17.24], [1.8, 1.8, 18.28], [7.19, 1.87, 19.33], [1.76, 0.01, 19.85], [0.03, 7.13, 21.03], [0.13, 1.87, 21.99], [2.02, 0.12, 22.55], [1.63, 1.84, 23.67], [6.95, 1.34, 24.69], [1.78, 3.6, 6.87], [1.78, 5.4, 7.82], [7.18, 5.4, 8.76], [1.78, 3.6, 9.49], [7.17, 3.6, 10.46], [7.19, 5.4, 11.46], [1.8, 3.6, 12.07], [1.8, 5.39, 13.08], [0.0, 5.39, 14.12], [1.8, 3.6, 14.64], [0.0, 3.6, 15.68], [0.0, 5.39, 16.72], [1.8, 3.6, 17.24], [1.8, 5.39, 18.28], [0.01, 5.33, 19.36], [1.85, 3.57, 19.9], [7.15, 3.58, 20.8], [0.42, 5.26, 22.0], [2.34, 3.48, 22.68], [2.37, 5.4, 23.42], [0.73, 5.9, 24.67], [5.38, 0.01, 6.87], [5.38, 1.8, 7.82], [3.58, 1.81, 8.76], [5.38, 0.01, 9.49], [3.58, 0.0, 10.46], [3.59, 1.8, 11.46], [5.39, 0.0, 12.07], [5.39, 1.8, 13.08], [3.6, 1.8, 14.12], [5.39, 0.0, 14.64], [3.6, 0.0, 15.68], [3.6, 1.8, 16.72], [5.39, 0.0, 17.24], [5.39, 1.8, 18.28], [3.6, 1.74, 19.27], [5.48, 7.16, 19.91], [3.57, 0.0, 20.79], [4.07, 1.73, 21.73], [5.86, 7.04, 22.67], [5.4, 1.81, 23.32], [3.61, 1.61, 24.39], [5.38, 3.6, 6.87], [5.38, 5.4, 7.82], [3.58, 5.4, 8.76], [5.38, 3.6, 9.49], [3.58, 3.6, 10.46], [3.59, 5.4, 11.46], [5.39, 3.6, 12.07], [5.39, 5.39, 13.08], [3.6, 5.39, 14.12], [5.39, 3.6, 14.64], [3.6, 3.6, 15.68], [3.6, 5.39, 16.72], [5.39, 3.6, 17.24], [5.39, 5.39, 18.28], [3.59, 5.45, 19.26], [5.38, 3.61, 19.8], [3.63, 3.58, 20.91], [3.66, 5.43, 21.76], [5.56, 3.7, 22.44], [6.15, 5.2, 23.7], [4.25, 5.68, 24.33], [0.2, 0.0, 36.35], [6.67, 5.03, 34.83], [0.2, 0.0, 33.13], [6.68, 5.03, 31.41], [0.22, 0.02, 29.68], [6.57, 5.07, 27.94], [0.45, 0.12, 26.2], [1.64, 4.32, 36.35], [0.92, 2.16, 34.83], [1.64, 4.32, 33.13], [0.92, 2.16, 31.41], [1.62, 4.31, 29.71], [1.0, 2.21, 28.01], [1.38, 4.49, 26.23], [4.51, 5.76, 36.35], [3.8, 3.6, 34.83], [4.52, 5.75, 33.13], [3.8, 3.6, 31.41], [4.52, 5.72, 29.67], [3.81, 3.56, 27.96], [4.26, 5.71, 26.33], [5.95, 2.88, 36.35], [5.24, 0.72, 34.83], [5.96, 2.88, 33.13], [5.24, 0.72, 31.41], [5.96, 2.89, 29.68], [5.32, 0.71, 27.94], [6.32, 2.79, 26.16], [3.08, 1.44, 36.35], [2.36, 6.47, 34.83], [3.08, 1.44, 33.13], [2.36, 6.47, 31.41], [3.12, 1.46, 29.69], [2.33, 6.45, 28.08], [3.16, 1.32, 26.31]], "largest_force_eV_per_A": 0.051}, "run_times": ["structure search with the learned potential PET-MAD and D3 (119 atoms): 327 s on 16 vCPUs (AMD EPYC).", "r²SCAN+rVV10 potentials and edges of a bulk crystal in our DFT code (6 atoms): 4 s on 16 vCPUs (AMD EPYC).", "HSE06 band edges of a bulk crystal in our DFT code (6 atoms): 6 s on 16 vCPUs (AMD EPYC).", "r²SCAN+rVV10 relaxation of a slab in our DFT code, 3 runs (35 to 119 atoms): 42 to 252 s each on 16 vCPUs (Intel Xeon).", "r²SCAN+rVV10 single point of a slab in our DFT code (119 atoms): 148 s on 60 vCPUs (AMD EPYC).", "r²SCAN+rVV10 single point of a slab in our DFT code, 2 runs (35 to 84 atoms): 36 to 98 s each on 16 vCPUs (AMD EPYC)."]}